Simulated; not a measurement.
{"property": "nucleation of a metal on a surface: a small cluster, flat against heaped", "metal": "W", "atoms": 5, "substrate": "monolayer MoSe₂", "series": ["W clusters on monolayer MoSe₂, by the number of atoms", "Clusters of 5 atoms on monolayer MoSe₂, by the metal", "Clusters of 5 W atoms, by the substrate"], "slab": "It's one free-standing layer. Its cell has 48 atoms.", "method": "Plane-wave PAW DFT in our DFT code, with a dipole correction, a 2×2 k-mesh and 0.03 eV of Gaussian smearing, from which the energies are extrapolated to none. r²SCAN+rVV10 (cutoff 450 eV) chose the structures. PBEsol (420 eV) and rev-vdW-DF2 (420 eV) relaxed those again wherever they give a value, with no wider search. Each of these has its own lattice constant. In our DFT code each final energy had a search for lower electronic states with collinear spins, which doesn't try every magnetic order. There is no spin–orbit, zero-point or thermal term, and no vibrations were calculated. The free atom is in each method's lowest state, which needn't be the real atom's.", "search": "The learned potentials PET-MAD-S v1.6.0 and PET-OMat-S v1.0.0 (with D3) and a third one relaxed 490 random, grown and altered starts, and any that split or came within 4.3 Å of its periodic image was dropped. r²SCAN+rVV10 at 450 eV on a 1×1 k-mesh shifted off Γ began to relax 20 of their low structures, and went on with 5, of which 2 had the full settings. A potential also chose some of the relaxations' steps, but every structure here ends on DFT's own forces (at most 0.06 eV/Å, or 0.08 in the other relaxed methods).", "definitions": "A cluster is heaped if an atom sits on top of others, or stands over 1.2 Å above one and clearly further from the slab, so an upright one counts. Any other is called flat, and can be tilted, puckered or even three-dimensional. Either may be a saddle. One under which a bond of the slab has parted counts apart, as reacted. Reactions, alloying and defects weren't searched for. But for their difference, the energies are of the lower of flat and heaped, and a positive binding is a gain.", "known_errors": "This method missed our own marks against measurements. In r²SCAN+rVV10, dimers' binding on metals had a median error of 47% (0.09 eV; always guessing the measured median gives 34%), too strong in 6 of 14, with the right sign in 10 of 11 changes over 0.1 eV. Lone atoms' binding, nearly all on metals, had a median error of 26% (0.53 eV; always guessing the measured median gives 15%), too strong in 21 of 26, with the right sign in 48 of 62 changes over 0.1 eV. Whether the flat cluster of six is the lower gave the observed wetting in 50 of 59 pairs, and wrongly said 'wets' in 9 and 'does not wet' in 0, while guessing that metals alone are wetted gets 50. No nitride, silica or passivated face was among these. A search of twice the effort from another seed, on 25 random pairs of this sort, ended over 0.1 eV lower for 8 of 129 structures and as much higher for 1 (by at most 1.2 eV, or 11% of that one's binding against free atoms). It found 6 forms that the first hadn't, and missed 3. With a denser mesh (and a metal one layer thicker) or a wider sheet, the binding per atom of 12 clusters of four against free atoms moved by at most 0.09 eV (2%). Heaped less flat moved by at most 0.11 eV (10% of its mean size), but for one case whose new search missed the lowest heap, by 2.0 eV.", "doubts": ["Some of these results are doubtful; see the notes after them."], "energies_eV": {"heaped less flat, for the whole cluster (positive if flat is lower)": {"r²SCAN+rVV10": -2.51, "PBEsol": -2.57, "rev-vdW-DF2": -2.36}, "binding per atom, against lone adatoms": {"r²SCAN+rVV10": 3.04}, "binding of the last atom, against a lone adatom": {"r²SCAN+rVV10": 4.12}, "energy per atom over the bulk metal": {"r²SCAN+rVV10": 3.73, "rev-vdW-DF2": 3.45}, "binding per atom, against free atoms": {"r²SCAN+rVV10": 4.62, "PBEsol": 5.55, "rev-vdW-DF2": 5.28}, "binding against two clusters, of 3 and 2 atoms": {"r²SCAN+rVV10": 6.33, "PBEsol": 6.46, "rev-vdW-DF2": 6.08}}, "agreement_on_the_sign": {"heaped less flat, for the whole cluster (positive if flat is lower)": "all 3 methods agree", "binding per atom, against lone adatoms": "all 3 methods agree"}, "structures_in_r²SCAN+rVV10": {"surface_cell_ang": [[13.22, 0.0], [6.61, 11.44]], "flat": {"shape": "planar", "raised_atoms": 0, "distances_between_neighbours_ang": [2.28, 2.29, 2.39, 2.4, 2.54, 2.62, 2.64], "each_atom's_nearest_in_the_slab_ang": ["Se 2.47", "Se 2.64", "Se 2.55", "Se 2.55", "Se 2.63"], "heights_over_the_clean_slab's_highest_atom_but_H_ang": [2.39, 2.49, 2.46, 2.47, 2.49], "largest_move_of_a_slab_atom_but_H_ang": 0.08, "bader_charge_e": 1.04, "atoms'_Hirshfeld_moments_muB": [0.2, -1.1, 0.9, 0.9, -1.2], "moment_of_the_cell_muB": 0.0, "highest_filled_and_lowest_empty_level_on_the_mesh_from_the_vacuum_eV": [-4.46, -4.14], "binding_within_the_cluster_lifted_off_and_frozen_eV": 15.83, "binding_of_that_frozen_cluster_to_the_slab_eV": 4.76, "distance_to_its_periodic_image_ang": 8.5, "atoms_from_its_middle_ang": ["W -0.90 -0.52 -0.07", "W 0.54 -2.42 0.03", "W 0.46 1.72 0.00", "W 1.74 -0.47 0.01", "W -1.84 1.69 0.03"], "nearest_slab_atoms_ang": ["Se -1.05 -0.61 -2.53", "Se 0.65 2.29 -2.47", "Se 2.31 -0.58 -2.47", "Se -2.65 2.25 -2.40", "Se 0.62 -3.43 -2.40"]}, "heaped": {"shape": "three-dimensional", "raised_atoms": 1, "distances_between_neighbours_ang": [2.33, 2.33, 2.39, 2.39, 2.41, 2.55, 2.55, 2.84, 2.9], "each_atom's_nearest_in_the_slab_ang": ["Se 2.61", "Se 2.74", "Se 2.55, Se 2.55, Se 2.56", "Se 2.74", "Se 4.34"], "heights_over_the_clean_slab's_highest_atom_but_H_ang": [2.48, 2.79, 1.6, 2.78, 3.98], "largest_move_of_a_slab_atom_but_H_ang": 0.18, "bader_charge_e": 1.17, "atoms'_Hirshfeld_moments_muB": [-0.1, 0.5, 0.1, 0.5, 0.1], "moment_of_the_cell_muB": 2.0, "highest_filled_and_lowest_empty_level_on_the_mesh_from_the_vacuum_eV": [-3.86], "binding_within_the_cluster_lifted_off_and_frozen_eV": 18.94, "binding_of_that_frozen_cluster_to_the_slab_eV": 4.16, "distance_to_its_periodic_image_ang": 9.6, "atoms_from_its_middle_ang": ["W -1.39 -0.80 -0.25", "W -1.07 1.49 0.06", "W 1.01 0.58 -1.13", "W 0.75 -1.67 0.06", "W 0.70 0.40 1.25"], "nearest_slab_atoms_ang": ["Se -0.71 1.67 -2.65", "Se 1.09 -1.45 -2.65", "Se 2.76 1.59 -2.70", "Se -2.20 -1.27 -2.68", "Mo 1.06 0.61 -4.39"]}}, "lone_adatom": {"binding_against_the_free_atom_eV": {"r²SCAN+rVV10": 1.58}, "in_r²SCAN+rVV10": {"each_atom's_nearest_in_the_slab_ang": ["Se 2.51, Se 2.51, Se 2.51"], "heights_over_the_clean_slab's_highest_atom_but_H_ang": [1.57], "largest_move_of_a_slab_atom_but_H_ang": 0.14, "bader_charge_e": 0.54, "atoms'_Hirshfeld_moments_muB": [3.9], "moment_of_the_cell_muB": 6.0, "highest_filled_and_lowest_empty_level_on_the_mesh_from_the_vacuum_eV": [-4.77, -4.05]}}, "free_atom's_unpaired_electrons": {"r²SCAN+rVV10": 6.0, "PBEsol": 6.0, "rev-vdW-DF2": 6.0, "HSE06+D3(BJ)": 6.0, "r²SCAN+rVV10 in VASP": 6.0}, "bulk_metal_cohesive_energy_eV": {"r²SCAN+rVV10": 8.35, "PBEsol": 9.14, "rev-vdW-DF2": 8.73}, "clean_slab_in_r²SCAN+rVV10": {"band_edges_from_the_vacuum_on_a_3x3_mesh_through_Gamma_eV": [-5.58, -4.01]}, "other_runs": "Those of the lone adatom, the clean slab and the other references are in this pair's record of two atoms, and each smaller cluster's in its own.", "notes_on_the_results": {"doubts": ["With 1, 2, 3 and 4 W a reacted structure lies lower in r²SCAN+rVV10, so the intact ones that the energies use are only metastable.", "The program questioned the state or energy of the flat cluster of 4 in HSE06+D3(BJ) (unconfirmed_state) and the heaped cluster of 4 in HSE06+D3(BJ) (dispersion_reference_change)."]}, "run_times": ["relaxations with a learned potential, and not DFT, 5 runs (53 atoms): 1 to 24 s each on one shared H100.", "search for a cluster's structures on the learned potential PET-MAD-S v1.6.0 (53 atoms): 256 s on 8 vCPUs (AMD EPYC).", "search for a cluster's structures on the learned potential PET-OMat-S v1.0.0 (53 atoms): 284 s on 8 vCPUs (AMD EPYC).", "r²SCAN+rVV10 points of a first look at a cluster, in our DFT code, 13 runs (53 atoms): 213 to 1,877 s each on 8 vCPUs (AMD EPYC, Intel Xeon).", "r²SCAN+rVV10 points of a first look at a cluster (first steps chosen on PET-MAD-S v1.6.0, corrected to them), in our DFT code, 3 runs (53 atoms): 291 to 573 s each on 8 vCPUs (AMD EPYC).", "r²SCAN+rVV10 points of a first look at a cluster (first steps chosen on PET-OMat-S v1.0.0, corrected to them), in our DFT code, 4 runs (53 atoms): 339 to 806 s each on 8 vCPUs (AMD EPYC).", "r²SCAN+rVV10 points that relax a cluster (first steps chosen on PET-OMat-S v1.0.0, corrected to them), in our DFT code (53 atoms): 729 s on 8 vCPUs (Intel Xeon).", "r²SCAN+rVV10 points that relax a cluster, in our DFT code, 4 runs (53 atoms): 357 to 2,581 s each on 8 vCPUs (Intel Xeon).", "r²SCAN+rVV10 points that relax a cluster, with the search for lower states, in our DFT code, 2 runs (53 atoms): 898 to 987 s each on 16 vCPUs (AMD EPYC, Intel Xeon Platinum 8488C).", "PBEsol points that relax a cluster, with the search for lower states, in our DFT code, 2 runs (53 atoms): 657 to 971 s each on 16 vCPUs (AMD EPYC 9755, Intel Xeon).", "rev-vdW-DF2 points that relax a cluster, with the search for lower states, in our DFT code, 2 runs (53 atoms): 500 to 817 s each on 16 vCPUs (Intel Xeon, Intel Xeon 6975P-C).", "r²SCAN+rVV10 single points of a cluster lifted off its slab, with the search for lower states, in our DFT code, 2 runs (5 atoms): 250 to 257 s each on 8 vCPUs (AMD EPYC, Intel Xeon)."]}